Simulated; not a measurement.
{"formula": "Ti3Mn4Si4", "space_group": "Immm", "property": "magnetic ground state among collinear orders", "method": {"name": "r²SCAN", "program": "dft", "known_error": "On metals of V to Ni other than oxides and halides in our tests, it told rightly whether a magnet has a net moment or is an antiferromagnet in 82 of 96, made strong magnets' net moments 14% too large on average, and gave moments to 13 of 22 that have no magnetic order. Its competing phases and elements may have used any of our builds. Put on one zero, their energies agreed within 0.13 meV per atom in nine of ten, but about one magnetic run in fifty ended in another state."}, "notes": ["The moments are spins alone, and a site's is that within a sphere whose radius is about 0.4 of its atom's shortest bond.", "A label such as Ti2 counts that element's sites, in the structure's order.", "Plain r²SCAN's moments in the antiferromagnetic metals that we tested were about right where the measured ones are large, but 1 to 2 μB too high where those are about 2 μB or less. Plain r²SCAN also gives moments, small or large, to many metals that have no magnetic order."], "caution": "Some of these results are doubtful; see the notes after them.", "values": {"magnetic_order": "antiferromagnetic", "kind_of_order_is_decided_in_this_method": true, "net_moment_μB_per_formula_unit": 0.0, "site_moments_μB": {"Ti2": [0.39, -0.39], "Mn": [2.32, -2.32], "Si2": [0.09, -0.09]}, "list_of_orders": [{"order": "the ground state's order (spins opposed in none of the Mn–Mn pairs at 2.70 Å, all at 4.43 Å and none at 4.45 Å)", "energy_meV_per_magnetic_atom": -5.7}, {"order": "parallel spins on Mn with Ti1 opposed", "energy_meV_per_magnetic_atom": 0}, {"order": "spins opposed in 1/6 of the Mn–Mn pairs at 2.70 Å, half at 4.43 Å and half at 4.45 Å", "energy_meV_per_magnetic_atom": 54}, {"order": "spins opposed in 2/3 of the Mn–Mn pairs at 2.70 Å, none at 4.43 Å and none at 4.45 Å", "energy_meV_per_magnetic_atom": 67}, {"order": "spins opposed in all of the Mn–Mn pairs at 2.70 Å, all at 4.43 Å and all at 4.45 Å", "energy_meV_per_magnetic_atom": 147}]}, "structure": {"cell": {"a": 3.57, "b": 6.74, "c": 12.589}, "sites": [["Ti", "2a", 0, 0, 0], ["Ti", "4j", 0.5, 0, 0.3784], ["Mn", "8l", 0, 0.3033, 0.3255], ["Si", "4h", 0, 0.185, 0.5], ["Si", "4i", 0, 0, 0.2259]], "relaxed_in": "r²SCAN", "starting_structure": "a guess, made by putting other elements into a known structure and scaling its cell"}, "ground_state": {"method": "r²SCAN", "program": "dft", "energy_above_hull_meV_per_atom": 90}, "notes_on_the_results": {"notes": ["By their coarse meshes of k-points, the list's energies can be several meV off.", "Spins are parallel out to 4.26 Å, and opposed in all of the Mn–Mn pairs at 4.39 Å and in none at 4.45 Å. The spins form (001) layers 1.9 to 4.4 Å apart, two up and two down.", "This is the lowest state found from 25 collinear starts. The list's distances and energies, per Mn, are from rougher runs with fewer k-points, on the structure relaxed from parallel spins. With the two compared states relaxed and with the full k-points, this state lies 9.5 meV per Mn below the state whose large Mn spins are parallel. The list leaves out further states, from +81 up."]}}